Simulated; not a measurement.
{"film": "amorphous In–Ga–Zn oxide (In:Ga:Zn = 1:1:4)", "defect": "one F in place of an O", "series": "F atoms in place of O in amorphous In–Ga–Zn oxide (In:Ga:Zn = 1:1:4), from site to site", "method": "Plane-wave PAW DFT in our DFT code, at the one k-point (¼, ¼, ¼) and at the film's own fixed lattice. r²SCAN found the structures, with the middle of a smooth cutoff at 330 eV in the searches and then at 540 eV. HSE06, DD-PBE0 and HISS are single points at those structures, at 510 eV. DD-PBE0 has 1/ε∞ = 0.272 of exact exchange, by the film's calculated ε∞, and HISS is a double range-separated hybrid. An even number of electrons was relaxed without spin, and then tested for a lower magnetic state in r²SCAN, but not in the hybrids. \"HSE06, relaxed\" is no single point, but has each structure converged again in HSE06. At each charge DFT relaxed starting structures about the site. Where a first round of those gave a form of the wanted sort, with an even number of electrons, a learned potential proposed more. The lowest form of that sort was taken, which needn't be the lowest in the cell. Where hops were searched, it then settled, step by step, into any lower minimum that it reaches with its charge kept, either over less than 0.2 eV or, if that minimum is no hop away, by a way no higher than its lowest hop. The film wasn't annealed about it. At +1 it's the ion F⁻ at the chosen O's site, or within 2.5 Å of it. At −1, r²SCAN searched for a form that traps two further electrons on metals, of which one lies within 4.2 Å of that site or of the ion. Where there is none, or the level (+1/−1) lies over the conduction edge, it's a shallow donor as far as this search shows, and any such trap is at most metastable. Its starts had the ion at or beside its site, so that form and level are for an ion that has had no time to diffuse away. Parting into a neutral vacancy and a distant ion is often lower, and is estimated apart, where both were calculated. That adds the vacancy's formation energy to that of the added ion that is its cell's lowest in r²SCAN, with no interaction or barrier. Charge 0 wasn't searched, since all three traps of one electron that we tested gave it to the band in a larger cell. A hop moves the defect by over 1.5 Å, or changes which anions are bonded to each other. It keeps its charge all the way, and in r²SCAN has a barrier back of at least 0.15 eV. Ways on which the charge leaves for a band weren't aimed at, and don't count. A move of under 2.5 Å counts only if the ion both loses a metal and gains one. Changing places with an O was hardly searched. A hop may only cross the void that it's in, and leaving that can take several times as much, so the lowest doesn't show how mobile it is. Its hops were aimed at places between the film's atoms. Most leave its own site vacant, though an O may move in. Those by way of a second vacancy, which may be far lower, weren't searched. A hop's barrier is r²SCAN's highest saddle over the start, with no zero-point energy or correction for images. Where it has several, those within 0.1 eV of that one were tested too, and some lower ones, as where its prefactor is large. Its rate adds the waiting time over any of them that lengthens the wait by a quarter or more in some method. An untested one may still be the slowest. A rate is along that one way, and counts no time in any minimum but the start. A hop's end may fall further. A single hop may be undone, so these aren't the activation energies of diffusion. Climbing-image nudged elastic bands (NEBs) ran towards the likeliest neighbouring minima. A saddle was sought at each hump, and any that converged was relaxed down both sides, until saddles, or NEBs with no hump, joined the two ends, or a few rounds had run. The lowest hops found are given, with each sort of end in turn. Rates are from harmonic transition-state theory with quantum modes and no thermal expansion, times Skodje and Truhlar's tunnelling factor for a parabolic barrier. A prefactor is one saddle's rate divided by exp(−barrier/kT), so it includes the zero-point energy, which the barrier leaves out. Every method's rate has r²SCAN's prefactor, in which any other mode within 15 cm⁻¹ of zero counts as 15. The modes are the whole cell's, at the lower cutoff. Structures and charges are r²SCAN's. A way that was still unjoined after a few rounds of NEBs was dropped, unless those put it under every joined hop, in which case more were run. In, Ga and Zn count as bonded to O, F or N within 2.65, 2.35 and 2.5 Å, and to Cl within 0.35 more. Two anions are bonded within 2.1 Å, or 2.3 with Cl. A metal's count of O leaves out an added O₂. Its bond to O is broken or made if it passes that length by 0.15 Å on both sides.", "film's_making": "The film is modelled by 6 cubic, periodic and stoichiometric cells of 156 atoms, with no surface and no hydrogen of their own. A learned potential cooled each from a melt, at 10 K/ps from 1,900 to 700 K, at no pressure. 2 more of this film's cells were dropped for beginning to crystallise. r²SCAN relaxed the cells to zero pressure, though a cube keeps a shear stress of about 1 GPa, and aged them: it put a vacancy (neutral, and +2) or a proton at each O, or a hydride beside each metal atom, relaxed, undid that and relaxed again, and kept any form that was over 0.04 eV lower with no O–O or metal–metal bond. A wider search can still find lower ones. A sputtered or ALD film isn't made so, and its structure may differ.", "known_errors": "At 14 sites of seven such defects in two compositions, r²SCAN's search was repeated with about twice the starts and paths. Two, of F and Cl in an O's place, found lower starts and hadn't ended. Of the others' 14 lowest barriers, eight stayed within 0.05 eV, and six fell, by 3 to 23%, so a lower hop is often missed. Converged again in cells four times as large, in r²SCAN at the lower cutoff, 13 barriers moved by 0.06 eV (root mean square; 4% of their mean), and one of them by about 20%. Another, which moves 26 atoms, didn't converge there. At the same structures, 94 r²SCAN barriers, none of them O₂'s, differed in VASP by 0.05 eV (root mean square; 4% of their mean), and the oxide ion's by 9%. Against the RPA at the same structures, 131 barriers of F, Cl, N₂ and the oxide ion differed by 8% in r²SCAN, 4% in HSE06, 5% in DD-PBE0 and 14% in HISS (root mean squares, over their mean of 1.3 eV). These defects' prefactors weren't tested, and nor was the harmonic approximation.", "lab_check": "We know of no measured barrier or rate that is surely this defect's, so these values are unchecked.", "cell": {"atoms": "In12 Ga12 Zn48 O84", "side_Å": 12.55, "film's_density_g/cm³": 5.7}, "site": "cell 5, site 107 (InGaZn2), an O that was chosen at random, apart from its cell's others", "charges": [{"charge": "+1", "start": {"it_is": "a fluoride ion", "its_anions": [{"atom": "F", "its_metals_(and_how_many_O_each_has)": "Ga at 1.90 Å (3 O), Zn at 2.13 Å (3 O), In at 2.44 Å (4 O)", "Bader_charge_e": -0.8}]}, "search": "18 relaxations at neighbouring places, 9 NEBs and 10 saddles, some of which may be the same", "hops": [{"hop": "F moves to another place", "its_move_Å": 4.25, "its_metals": {"kept": "none", "lost": "InGaZn", "gained": "InZn"}, "from_its_site_at_the_start_and_the_end_Å": [0.2, 4.1], "an_O_ends_within_1_Å_of_where_it_was": false, "saddles_on_the_way": 1, "film's_change": {"furthest_move": "F by 4.25 Å", "move_over_0.5_Å": "1 F, 1 Ga and 1 O", "bonds_broken": "1 Zn–O", "bonds_made": "1 Ga–O and 1 Zn–O"}, "saddle": {"its_unstable_mode_moves_most": "F", "its_anions": [{"atom": "F", "its_metals_(and_how_many_O_each_has)": "Zn at 1.97 Å (3 O), In at 2.37 Å (4 O), Zn at 2.41 Å (4 O)", "Bader_charge_e": -0.8}], "atoms_within_3.5_Å_of_the_moving_F_xyz": "F 0.00 0.00 0.00; Zn 1.02 0.32 1.66; In -2.19 -0.91 0.13; Zn 0.97 -2.20 -0.02; O -0.82 -2.33 0.61; O -2.11 0.27 -1.54; O 2.44 -1.16 1.02; O 1.42 2.17 1.33; O 0.08 -0.26 3.23; In -1.16 -0.74 -3.19", "imaginary_wavenumber_cm⁻¹": 84}, "end": {"it_is": "a fluoride ion", "its_anions": [{"atom": "F", "its_metals_(and_how_many_O_each_has)": "Zn at 2.03 Å (4 O), In at 2.15 Å (6 O)", "Bader_charge_e": -0.79}]}, "end_over_the_start_eV": {"r²SCAN": 1.17, "HSE06": 1.2, "DD-PBE0": 1.2, "HISS": 1.24, "HSE06, relaxed": 1.19}, "barrier_eV": {"r²SCAN": 1.86, "HSE06": 1.87, "DD-PBE0": 1.87, "HISS": 1.91, "HSE06, relaxed": 1.86}, "barrier's_range_across_methods": {"eV": 0.05, "percent_of_their_mean": 3}, "zero-point_change_eV": 0.02, "rates": {"100 °C": {"prefactor_THz": 6.7, "log10_of_the_rate_per_second": {"r²SCAN": -12.3, "HSE06": -12.4, "DD-PBE0": -12.4, "HISS": -13.0, "HSE06, relaxed": -12.3}, "range_in_decades": 0.7}, "250 °C": {"prefactor_THz": 7.7, "log10_of_the_rate_per_second": {"r²SCAN": -5.0, "HSE06": -5.1, "DD-PBE0": -5.1, "HISS": -5.6, "HSE06, relaxed": -5.1}, "range_in_decades": 0.5}, "400 °C": {"prefactor_THz": 8.2, "log10_of_the_rate_per_second": {"r²SCAN": -1.0, "HSE06": -1.1, "DD-PBE0": -1.1, "HISS": -1.4, "HSE06, relaxed": -1.0}, "range_in_decades": 0.4}}}], "barriers_of_the_other_hops_that_were_found,_in_r²SCAN_at_the_lower_cutoff_eV": [2.01, 2.39]}], "note_on_the_runs": "A run of rough relaxations has up to four, with the time of all and the steps of the longest.", "run_times": ["rough r²SCAN relaxations of a search, in our DFT code, 5 runs (156 atoms): 324 to 958 s each on 4 vCPUs (AMD EPYC, Intel Xeon).", "rough r²SCAN bands, with their saddles and descents, in our DFT code, 9 runs (156 atoms): 455 to 3,980 s each on 4 vCPUs (AMD EPYC, Intel Xeon).", "r²SCAN saddle search and single point, in our DFT code (156 atoms): 242 s on 8 vCPUs (AMD EPYC).", "single points in HSE06, DD-PBE0, HISS, with the search for lower states, in our DFT code, 2 runs (156 atoms): 639 to 2,745 s each on 16 vCPUs (AMD EPYC, Intel Xeon).", "HSE06 saddle search and single point, in our DFT code (156 atoms): 790 s on 16 vCPUs (AMD EPYC).", "r²SCAN relaxation and single point, in our DFT code (156 atoms): 164 s on 8 vCPUs (AMD EPYC).", "HSE06 relaxation and single point, in our DFT code (156 atoms): 371 s on 16 vCPUs (AMD EPYC).", "the whole cell's rough r²SCAN force constants, by finite differences, in our DFT code, 2 runs (156 atoms): 171 to 180 s each on one H100."]}